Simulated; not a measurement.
{"formula": "Eu3AlVS7", "space_group": "P6_3", "property": "magnetic ground state among collinear orders", "method": {"name": "r²SCAN", "program": "dft", "known_error": "On metals of V to Ni other than oxides and halides in our tests, it told rightly whether a magnet has a net moment or is an antiferromagnet in 82 of 96, made strong magnets' net moments 14% too large on average, and gave moments to 13 of 22 that have no magnetic order. Its competing phases and elements may have used any of our builds. Put on one zero, their energies agreed within 0.13 meV per atom in nine of ten, but about one magnetic run in fifty ended in another state."}, "notes": ["The moments are spins alone, and a site's is that within a sphere whose radius is about 0.4 of its atom's shortest bond.", "A label such as S1 counts that element's sites, in the structure's order.", "The polarisation is averaged over about 0.1 eV.", "r²SCAN can make the volume of a compound of divalent Eu 5% too small.", "r²SCAN can give a metal moments that are too large, or that the real one lacks, and can choose the wrong order."], "caution": "Some of these results are doubtful; see the notes after them.", "structure": {"cell": {"a": 10.054, "c": 6.15}, "sites": [["Eu", "6c", 0.143, 0.3869, 0], ["Al", "2b", "1/3", "2/3", 0.4225], ["V", "2a", 0, 0, 0.3253], ["S", "2b", "1/3", "2/3", 0.7829], ["S", "6c", 0.085, 0.216, 0.5816], ["S", "6c", 0.1001, 0.5856, 0.279]], "relaxed_in": "r²SCAN", "starting_structure": "a guess, made by putting other elements into another crystal's structure, and relaxing or resizing it with learned potentials"}, "values": {"magnetic_order": "ferromagnetic", "kind_of_order_is_decided_in_this_method": true, "net_moment_μB_per_formula_unit": 21.0, "magnetisation_T": 0.91, "site_moments_μB": {"Eu": 6.47, "V": 1.54, "S1": -0.06, "S2": -0.09, "S3": -0.07}, "spin_polarisation_at_fermi_level_percent": 100, "whole_band_gap_of_the_insulating_spin_eV": 1.17, "list_of_orders": [{"order": "parallel spins", "energy_meV_per_magnetic_atom": 0}, {"order": "spins opposed in none of the V–V pairs at 3.07 Å, 2/3 of the Eu–Eu pairs at 4.31 Å, none at 4.59 Å and none of the Eu–V pairs at 3.57 Å", "energy_meV_per_magnetic_atom": 7.0}, {"order": "spins opposed in none of the V–V pairs at 3.07 Å, 2/3 of the Eu–Eu pairs at 4.31 Å, 2/3 at 4.59 Å and 1/3 of the Eu–V pairs at 3.57 Å", "energy_meV_per_magnetic_atom": 13.2}, {"order": "Eu opposed to V (spins opposed in none of the V–V pairs at 3.07 Å, none of the Eu–Eu pairs at 4.31 Å, none at 4.59 Å and all of the Eu–V pairs at 3.57 Å)", "energy_meV_per_magnetic_atom": 19.6}, {"order": "spins opposed in all of the V–V pairs at 3.07 Å, 2/3 of the Eu–Eu pairs at 4.31 Å, all at 4.59 Å and all of the Eu–V pairs at 3.57 Å", "energy_meV_per_magnetic_atom": 50}]}, "ground_state": {"method": "r²SCAN", "program": "dft", "energy_above_hull_meV_per_atom": 3}, "notes_on_the_results": {"notes": ["By their coarse meshes of k-points, the list's energies can be several meV off.", "This is the lowest state found from 15 collinear starts. The list's distances and energies, per Eu or V atom, are from rougher runs with fewer k-points, on the structure relaxed from parallel spins. With the full k-points, and relaxed only where that promised a gain, the best other state lies 7.0 meV per Eu or V atom higher. The list leaves out further states, from +14.0 up.", "The V ions lie on a symmetry axis and, by a rough count from the net moment, may have their d level partly filled. Uniform strains that split it led to no clearly lower state, but no run started from a Jahn–Teller distortion that alternates from ion to ion. So r²SCAN could have missed a gap that needs such a distortion, or an order of the orbitals or charges.", "It is a half-metal, with its gap in the minority spin. r²SCAN puts europium's filled 4f states too high, which often closes a gap, and then makes its magnetic order and spin polarisation unreliable. In that functional the crystal's electrons nearly fill whole bands, so the real one may well be a semiconductor."]}}